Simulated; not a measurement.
{"formula": "Hf2RhAu", "space_group": "C2/m", "property": "plasma frequency and Fermi velocity", "method": {"name": "r²SCAN", "program": "The DFT code and BoltzTraP2 26.3.1", "known_error": "In our tests on 28 metals, its plasma frequencies missed the measured ones by 13% in the median and were mostly too high, most of all in the magnets Fe and FeSn, at 1.7 and 2.6 times the measured."}, "notes": ["BoltzTraP2 interpolated the bands from 1037 irreducible k-points. The sums over the Fermi surface are at 300 K, without spin–orbit coupling. The plasma frequency is Drude's, unscreened. All electrons are taken to have one mean free path λ, which isn't calculated. Correlations that make electrons heavier are left out."], "values": {"plasma_frequency_eV": 3.01, "rms_fermi_velocity_1e5_m_per_s": 3.55, "resistivity_times_mean_free_path_1e-16_ohm_m2": 21.3, "lowest_plasma_frequency_eV": 2.14, "highest_plasma_frequency_eV": 3.71, "resistivity_times_mean_free_path_along_best_axis_1e-16_ohm_m2": 15.0, "resistivity_times_mean_free_path_along_worst_axis_1e-16_ohm_m2": 36.0}, "structure": {"cell": {"a": 13.512, "b": 3.315, "c": 8.732, "beta": 129.78}, "sites": [["Hf", "4i", 0.1356, 0, 0.2469], ["Hf", "4i", 0.1489, 0, 0.7859], ["Rh", "4i", 0.4086, 0, 0.0355], ["Au", "4i", 0.4082, 0, 0.5334]], "relaxed_in": "r²SCAN", "starting_structure": "a guess, made by putting other elements into another crystal's structure, and relaxing or resizing it with learned potentials"}, "ground_state": {"method": "r²SCAN", "program": "dft", "energy_above_hull_meV_per_atom": 0, "magnetic_order": "none"}, "notes_on_the_results": {"notes": ["The plasma frequency is 3.71 eV along b, 2.97 at 11° from c and 2.14 at 11° from the normal to the bc plane, with a root mean square of 3.01. On their own k-mesh, these sums have 0.52 states per eV and atom at the Fermi level.", "The resistivity times λ is 15.0 × 10⁻¹⁶ Ω m² along b, 21.6 at 19° from c and 36.0 at 19° from the normal to the bc plane, with a harmonic mean of 21.3."]}, "run_times": {"this_property": ["r²SCAN single point with band energies, 5 runs (8 atoms, 288 k-points): from 15 s (bands at 157 k-points) to 33 s (bands at 1,037 k-points) on 16 vCPUs (AMD EPYC), summing to 2.0 min.", "BoltzTraP2, band interpolation and Boltzmann transport, 3 runs (8 atoms): from 3 s (6 bands, 157 irreducible k-points) to 8 s (7 bands, 1,037 irreducible k-points) on 4 vCPUs (AMD EPYC), summing to 16 s.", "Together these used 33 vCPU-minutes."]}}